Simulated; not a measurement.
{"series": "Pairs of a vacancy of Si with a defect on a site of N in orthorhombic Si2N2O, at the charge 0", "what_changes": "the partner", "about": "These values are gathered from the members' own records, and the series may have further members that aren't given here. A pair of members is compared in the methods that have both. The methods disagree on it if two put it in opposite orders, each by more than any stated margin, and it's otherwise too close to tell if one is within that margin. Signs are counted likewise. A percentage is null where the mean size is within the margin. Agreement between methods doesn't show that they're right.", "quantities": [{"quantity": "the relaxation volume, in Å³", "methods_and_checks": ["Plane-wave PAW DFT, from supercells' stresses, with each method on its own lattice. Against measurements, and as a share of their mean size, HSE06 missed the volumes of 12 dopants in Si, Ge, GaAs and diamond by 20% on average, the pressure shifts of 16 levels in Si, Ge, GaAs and InP by 19%, and the traceless dipoles of 6 defects in Si and diamond by 26%, with every clear sign right. Most of those levels' shifts are largely the band's own. No other host was checked, and so no oxide or nitride."], "members": [{"member": "O on a site of N", "HSE06": -11.5, "DD-r²SCAN": -11.9, "r²SCAN": -11.5}, {"member": "a vacancy of N", "HSE06": -16.9, "DD-r²SCAN": -17.0, "r²SCAN": -16.6}], "agreement": {"margin": 0.7, "all methods": {"on_each_member's_sign": {"agree": 2, "disagree": 0}, "on_each_pair's_order": {"agree": 1, "disagree": 0}}, "DD-r²SCAN against HSE06": {"on_each_member's_sign": {"agree": 2, "disagree": 0}, "on_each_pair's_order": {"agree": 1, "disagree": 0}, "mean_difference": -0.25, "mean_absolute_difference_as_percent_of_the_mean_size": 1.8, "mean_absolute_difference_in_changes_between_members_as_percent_of_their_mean_size": 5.6}, "r²SCAN against HSE06": {"on_each_member's_sign": {"agree": 2, "disagree": 0}, "on_each_pair's_order": {"agree": 1, "disagree": 0}, "mean_difference": 0.15, "mean_absolute_difference_as_percent_of_the_mean_size": 1.1, "mean_absolute_difference_in_changes_between_members_as_percent_of_their_mean_size": 5.6}}}]}